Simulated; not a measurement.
{"material": "Fm-3m CaSe(100) on I4/mmm Na₄OI₂(001)", "family": "junctions of semiconductors and insulators", "design": {"substrate": "Na4OI2", "film": "CaSe", "fit": 1}, "method": "One abrupt interface between two stoichiometric slabs in vacuum, at 0 K, with the film strained to the substrate. Indices are on the axes of each space group's standard setting. Each crystal was relaxed beforehand in r²SCAN+rVV10 in VASP. The learned potential PET-MAD ranked its faces and endings, and with D3 chose the arrangement, and but for magnetic metals and some other magnets set the film's thinning and inner displacements and each slab's far face, which DFT holds as they are. r²SCAN+rVV10 in our DFT code (PAW, 480 eV, dipole correction) relaxed up to 6 Å on each side of the interface, and the same atoms of each slab alone, for up to three pairs of endings. The values are those of the pair with the highest work of separation less the cost of its two cuts, which is the potential's less what the bare slabs gain in DFT. Band edges are those of the unstrained bulk crystals in HSE06, plus any spin–orbit shift from r²SCAN in VASP, lined up by the atoms' potentials in each slab's middle, and followed to the interface along any field there.", "check_against_measurements": {"summary": "The valence offsets were compared with published measurements on 103 pairs, whatever face was measured, and the conduction offsets on 40, many of them derived from measured gaps. They were 0.91 and 0.93 eV off (root mean square). Half of the valence offsets were within 0.38 eV, but 19 missed by over 1 eV, and the worst by 3.9 eV. Sorted afterwards, those with a face that is said to be made neutral by a partly filled plane, or with a warning of a field, did no better than predicting no change, and those with a gap of over 6 eV were about 1.2 eV off. The work and the dipole are unchecked. About a fifth of the library was added after this comparison: most of its magnets, ordered alloys and semimetals, every crystal of over 24 atoms, and those with Pr, Nd or a noble gas.", "properties": {"valence offset": {"bar": "missed, with a mean error in a change of 0.92 eV, against a bar of 0.35 and 1.76 for predicting no change", "least_change_taken_as_resolved": "0.95 eV"}, "conduction offset": {"bar": "missed, with a mean error in a change of 0.70 eV, against a bar of 0.35 and 1.42 for predicting no change", "least_change_taken_as_resolved": "0.95 eV"}}}, "known_limit": "Our DFT code often warns that a k-mesh, which is shifted off Γ, lacks the crystal's symmetry. For 107 bulk crystals with that warning, the HSE06 gaps were within 0.1 eV of VASP's. Its effect on the slabs is untested.", "warnings": ["Nothing tests how far the two crystals would react in time, or whether this interface could be grown. Other faces, endings or oxygen contents can give very different values."], "substrate": {"formula": "Na4OI2", "space_group": "I4/mmm", "lattice_lengths_A": [4.601, 4.601, 15.753], "face": "(001)", "cells_in_the_ending": 1, "outer_planes_before_relaxing": "NaI, Na₂O at 2.4 Å", "on_the_relaxed_bare_face": "each element's outermost atom lies at a depth of 0.0 Å for I, 0.2 Å for Na and 2.4 Å for O", "hse06_gap_eV": 3.72, "r2scan_rvv10_gap_without_spin_orbit_coupling_eV": 3.06, "spin_orbit_coupling_included": true, "bare_ionisation_energy_eV": 5.36, "bare_electron_affinity_eV": 1.63}, "film": {"formula": "CaSe", "space_group": "Fm-3m", "lattice_lengths_A": [5.92, 5.92, 5.92], "face": "(100)", "cells_in_the_ending": 1, "outer_planes_before_relaxing": "CaSe, CaSe at 3.0 Å", "on_the_relaxed_bare_face": "each element's outermost atom lies at a depth of 0.0 Å for Se and 0.1 Å for Ca", "note": "The lattice lengths are the unstrained crystal's, and the bare levels the strained film's.", "hse06_gap_eV": 2.85, "r2scan_rvv10_gap_without_spin_orbit_coupling_eV": 2.46, "spin_orbit_coupling_included": true, "bare_ionisation_energy_eV": 4.97, "bare_electron_affinity_eV": 2.12}, "fit": "5 cells of CaSe(100) on 4 of Na₄OI₂(001), with [031] along [010], in 84.7 Å² and 154 atoms; the film is strained by −1.7% and −1.7% in the plane and +0.8% along its normal", "values": {"valence_offset_eV": 0.59, "conduction_offset_eV": -0.28, "work_of_separation_J_per_m2": 0.23, "shortest_distance_across_A": 3.35, "interface_dipole_eV": 0.21, "alignment": "straddling (type I), with the lower conduction edge in CaSe and the higher valence edge in CaSe"}, "standard_errors": {}, "definitions": {"valence_offset_eV": "The film's valence edge less the substrate's.", "conduction_offset_eV": "The film's conduction edge less the substrate's.", "work_of_separation_J_per_m2": "The energy to part the interface into two relaxed slabs, with the film still strained.", "shortest_distance_across_A": "The shortest distance between an atom of the substrate and one of the film.", "interface_dipole_eV": "How far joining raises the film's levels against the substrate's, from where a common vacuum level puts them."}, "search": ["the learned potential PET-MAD, with D3's dispersion, relaxed 32 placings, and has a work of separation of 0.25 J/m² for this one", "Na₄OI₂ ends, before relaxing and in one cell of its face, in NaI, Na₂O at 2.4 Å", "CaSe ends, before relaxing and in one cell of its face, in CaSe, CaSe at 3.0 Å"], "other_endings": [], "bonding": "shortest distance across 3.35 Å (Se–Na, the film's atom first); contacts within 1.17 times their covalent radii and 0.7 Å of both atoms' shortest: Ca–Na 1.2 per nm² at 3.91 Å", "structure": {"cell_A": [[9.203, 0.0, 0.0], [0.0, 9.203, 0.0], [0.0, 0.0, 56.0]], "symbols": "I Na Na Na O Na I I Na Na Na O Na I I Na Na Na O Na I I Na Na Na O Na I I Na Na Na O Na I I Na Na Na O Na I I Na Na Na O Na I I Na Na Na O Na I I Na Na Na O Na I I Na Na Na O Na I I Na Na Na O Na I I Na Na Na O Na I Ca Se Ca Se Ca Se Ca Se Ca Se Ca Se Ca Se Ca Se Ca Se Ca Se Ca Se Ca Se Ca Se Ca Se Ca Se Ca Se Ca Se Ca Se Ca Se Ca Se Ca Se Ca Se Ca Se Ca Se Ca Se Ca Se Ca Se Ca Se Ca Se Ca Se Ca Se Ca Se Ca Se Ca Se Ca Se", "substrate_atoms": 84, "positions_from_the_learned_potential_A": [[2.3, 2.3, 7.03], [0.0, 9.2, 7.23], [2.31, 0.0, 9.46], [9.2, 2.3, 9.46], [0.0, 0.0, 9.46], [0.0, 0.0, 11.71], [2.3, 2.3, 11.86], [0.0, 0.0, 14.93], [2.3, 2.3, 15.07], [0.0, 2.3, 17.33], [2.3, 0.0, 17.33], [2.3, 2.3, 17.33], [2.3, 2.3, 19.59], [0.0, 0.0, 19.73], [2.3, 2.3, 22.8], [0.0, 0.0, 22.95], [2.31, 9.2, 25.18], [9.2, 2.31, 25.18], [9.2, 9.2, 25.17], [4.62, 4.61, 27.53], [2.39, 2.22, 27.55], [2.3, 6.9, 7.03], [0.0, 4.6, 7.23], [2.31, 4.61, 9.46], [9.2, 6.9, 9.46], [0.0, 4.6, 9.46], [0.0, 4.6, 11.71], [2.3, 6.9, 11.86], [0.0, 4.6, 14.93], [2.3, 6.9, 15.07], [0.0, 6.9, 17.33], [2.3, 4.6, 17.33], [2.3, 6.9, 17.33], [2.3, 6.9, 19.59], [0.0, 4.6, 19.73], [2.3, 6.9, 22.8], [0.0, 4.6, 22.95], [2.31, 4.58, 25.21], [0.01, 6.9, 25.17], [0.0, 4.6, 25.19], [4.6, 0.0, 27.44], [2.22, 6.81, 27.56], [6.9, 2.3, 7.03], [4.6, 9.2, 7.23], [6.91, 0.0, 9.46], [4.6, 2.3, 9.46], [4.61, 0.0, 9.46], [4.6, 0.0, 11.71], [6.9, 2.3, 11.86], [4.6, 0.0, 14.93], [6.9, 2.3, 15.07], [4.6, 2.3, 17.33], [6.9, 0.0, 17.33], [6.9, 2.3, 17.33], [6.9, 2.3, 19.59], [4.6, 0.0, 19.73], [6.9, 2.3, 22.8], [4.6, 0.0, 22.95], [6.89, 9.18, 25.18], [4.62, 2.31, 25.21], [4.6, 9.2, 25.2], [9.19, 4.62, 27.44], [6.98, 2.4, 27.55], [6.9, 6.9, 7.03], [4.6, 4.6, 7.23], [6.91, 4.61, 9.46], [4.6, 6.9, 9.46], [4.61, 4.6, 9.46], [4.6, 4.6, 11.71], [6.9, 6.9, 11.86], [4.6, 4.6, 14.93], [6.9, 6.9, 15.07], [4.6, 6.9, 17.33], [6.9, 4.6, 17.33], [6.9, 6.9, 17.33], [6.9, 6.9, 19.59], [4.6, 4.6, 19.73], [6.9, 6.9, 22.8], [4.6, 4.6, 22.95], [6.9, 4.6, 25.2], [4.58, 6.9, 25.22], [4.61, 4.6, 25.22], [9.19, 9.2, 27.37], [6.8, 6.98, 27.56], [0.04, 0.01, 48.85], [8.32, 6.45, 48.97], [8.32, 6.45, 45.97], [0.03, 0.01, 45.94], [0.03, 0.01, 42.98], [8.31, 6.45, 42.98], [8.31, 6.45, 40.0], [0.03, 0.01, 40.0], [0.03, 0.01, 37.02], [8.31, 6.45, 37.02], [8.32, 6.43, 34.03], [0.03, 0.01, 34.11], [0.04, 0.02, 31.29], [8.36, 6.43, 31.07], [1.88, 5.53, 48.85], [0.96, 2.77, 48.97], [0.96, 2.77, 45.97], [1.87, 5.53, 45.94], [1.87, 5.53, 42.98], [0.95, 2.77, 42.98], [0.95, 2.77, 40.0], [1.87, 5.53, 40.0], [1.87, 5.53, 37.02], [0.95, 2.77, 37.02], [0.95, 2.79, 34.04], [1.89, 5.54, 34.04], [1.89, 5.58, 31.11], [0.91, 2.79, 31.07], [5.56, 7.37, 48.85], [4.64, 4.61, 48.97], [4.64, 4.61, 45.97], [5.56, 7.37, 45.94], [5.55, 7.37, 42.98], [4.63, 4.61, 42.98], [4.63, 4.61, 40.0], [5.55, 7.37, 40.0], [5.55, 7.37, 37.02], [4.63, 4.61, 37.02], [4.64, 4.61, 34.01], [5.56, 7.35, 34.04], [5.6, 7.36, 31.11], [4.63, 4.61, 30.88], [7.4, 3.69, 48.85], [6.48, 0.93, 48.97], [6.48, 0.93, 45.97], [7.4, 3.69, 45.94], [7.39, 3.69, 42.98], [6.47, 0.93, 42.98], [6.47, 0.93, 40.0], [7.39, 3.69, 40.0], [7.39, 3.69, 37.02], [6.47, 0.93, 37.02], [6.46, 0.92, 34.03], [7.37, 3.69, 34.04], [7.37, 3.65, 31.12], [6.46, 0.89, 31.07], [3.72, 1.85, 48.85], [2.8, 8.29, 48.97], [2.8, 8.29, 45.97], [3.71, 1.85, 45.94], [3.71, 1.85, 42.98], [2.79, 8.29, 42.98], [2.79, 8.29, 40.0], [3.71, 1.85, 40.0], [3.71, 1.85, 37.02], [2.79, 8.29, 37.02], [2.81, 8.3, 34.03], [3.71, 1.87, 34.04], [3.67, 1.87, 31.12], [2.82, 8.34, 31.07]], "relaxed_positions_A": [[2.3, 2.3, 7.03], [0.0, 9.2, 7.23], [2.31, 0.0, 9.46], [9.2, 2.3, 9.46], [0.0, 0.0, 9.46], [0.0, 0.0, 11.71], [2.3, 2.3, 11.86], [0.0, 0.0, 14.93], [2.3, 2.3, 15.07], [0.0, 2.3, 17.33], [2.3, 0.0, 17.33], [2.3, 2.3, 17.33], [2.3, 2.3, 19.59], [0.0, 0.0, 19.73], [2.3, 2.3, 22.8], [0.0, 0.0, 22.95], [2.31, 9.2, 25.18], [9.2, 2.31, 25.18], [9.2, 9.2, 25.19], [4.61, 4.6, 27.54], [2.4, 2.22, 27.61], [2.3, 6.9, 7.03], [0.0, 4.6, 7.23], [2.31, 4.61, 9.46], [9.2, 6.9, 9.46], [0.0, 4.6, 9.46], [0.0, 4.6, 11.71], [2.3, 6.9, 11.86], [0.0, 4.6, 14.93], [2.3, 6.9, 15.07], [0.0, 6.9, 17.33], [2.3, 4.6, 17.33], [2.3, 6.9, 17.33], [2.3, 6.9, 19.59], [0.0, 4.6, 19.73], [2.3, 6.9, 22.8], [0.0, 4.6, 22.95], [2.31, 4.59, 25.22], [0.0, 6.9, 25.18], [0.0, 4.6, 25.2], [4.6, -0.0, 27.45], [2.22, 6.8, 27.62], [6.9, 2.3, 7.03], [4.6, 9.2, 7.23], [6.91, 0.0, 9.46], [4.6, 2.3, 9.46], [4.61, 0.0, 9.46], [4.6, 0.0, 11.71], [6.9, 2.3, 11.86], [4.6, 0.0, 14.93], [6.9, 2.3, 15.07], [4.6, 2.3, 17.33], [6.9, 0.0, 17.33], [6.9, 2.3, 17.33], [6.9, 2.3, 19.59], [4.6, 0.0, 19.73], [6.9, 2.3, 22.8], [4.6, 0.0, 22.95], [6.89, 9.19, 25.18], [4.61, 2.31, 25.22], [4.6, 9.2, 25.2], [9.2, 4.61, 27.44], [6.99, 2.4, 27.61], [6.9, 6.9, 7.03], [4.6, 4.6, 7.23], [6.91, 4.61, 9.46], [4.6, 6.9, 9.46], [4.61, 4.6, 9.46], [4.6, 4.6, 11.71], [6.9, 6.9, 11.86], [4.6, 4.6, 14.93], [6.9, 6.9, 15.07], [4.6, 6.9, 17.33], [6.9, 4.6, 17.33], [6.9, 6.9, 17.33], [6.9, 6.9, 19.59], [4.6, 4.6, 19.73], [6.9, 6.9, 22.8], [4.6, 4.6, 22.95], [6.9, 4.61, 25.21], [4.59, 6.89, 25.22], [4.6, 4.6, 25.23], [9.2, 9.2, 27.39], [6.8, 6.99, 27.62], [0.04, 0.01, 48.86], [8.32, 6.45, 48.98], [8.32, 6.45, 45.99], [0.04, 0.01, 45.95], [0.03, 0.01, 43.0], [8.32, 6.45, 43.0], [8.32, 6.45, 40.02], [0.03, 0.01, 40.02], [0.03, 0.01, 37.03], [8.32, 6.45, 37.03], [8.32, 6.43, 34.05], [0.03, 0.01, 34.12], [0.03, 0.01, 31.29], [8.36, 6.43, 31.1], [1.88, 5.53, 48.86], [0.96, 2.77, 48.98], [0.96, 2.77, 45.99], [1.88, 5.53, 45.95], [1.87, 5.53, 43.0], [0.95, 2.77, 43.0], [0.95, 2.77, 40.02], [1.87, 5.53, 40.02], [1.87, 5.53, 37.03], [0.95, 2.77, 37.03], [0.94, 2.79, 34.06], [1.89, 5.54, 34.06], [1.89, 5.57, 31.11], [0.91, 2.79, 31.1], [5.56, 7.37, 48.86], [4.64, 4.61, 48.98], [4.64, 4.61, 45.99], [5.56, 7.37, 45.95], [5.55, 7.37, 43.0], [4.63, 4.61, 43.0], [4.63, 4.61, 40.02], [5.55, 7.37, 40.02], [5.55, 7.37, 37.03], [4.63, 4.61, 37.03], [4.63, 4.61, 34.02], [5.56, 7.35, 34.06], [5.6, 7.35, 31.12], [4.63, 4.61, 30.89], [7.4, 3.69, 48.86], [6.48, 0.93, 48.98], [6.48, 0.93, 45.99], [7.4, 3.69, 45.95], [7.4, 3.69, 43.0], [6.47, 0.93, 43.0], [6.47, 0.93, 40.02], [7.4, 3.69, 40.02], [7.4, 3.69, 37.03], [6.47, 0.93, 37.03], [6.46, 0.92, 34.06], [7.37, 3.68, 34.06], [7.37, 3.65, 31.12], [6.45, 0.88, 31.1], [3.72, 1.85, 48.86], [2.8, 8.29, 48.98], [2.8, 8.29, 45.99], [3.72, 1.85, 45.95], [3.71, 1.85, 43.0], [2.79, 8.29, 43.0], [2.79, 8.29, 40.02], [3.71, 1.85, 40.02], [3.71, 1.85, 37.03], [2.79, 8.29, 37.03], [2.81, 8.3, 34.05], [3.71, 1.87, 34.06], [3.67, 1.87, 31.12], [2.82, 8.34, 31.1]], "largest_force_eV_per_A": 0.037}, "run_times": ["structure search with the learned potential PET-MAD and D3 (154 atoms): 137 s on 16 vCPUs (AMD EPYC).", "r²SCAN+rVV10 potentials and edges of a bulk crystal in our DFT code, 2 runs (2 to 7 atoms): 6 to 9 s each on 16 vCPUs (AMD EPYC, Intel Xeon).", "HSE06 band edges of a bulk crystal in our DFT code, 2 runs (2 to 7 atoms): 5 to 10 s each on 16 vCPUs (AMD EPYC).", "r²SCAN+rVV10 relaxation of a slab in our DFT code, 3 runs (70 to 154 atoms): 21 to 299 s each on 16 vCPUs (AMD EPYC).", "r²SCAN+rVV10 single point of a slab in our DFT code, 3 runs (70 to 154 atoms): 16 to 206 s each on 16 vCPUs (AMD EPYC, Intel Xeon)."]}